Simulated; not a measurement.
{"formula": "YPdF7", "space_group": "P2_1/c", "property": "electric field gradients and quadrupole couplings", "method": {"name": "r²SCAN", "program": "dft", "known_error": "In our tests on 74 crystals, 83 quadrupole couplings of various elements lay typically 10% from the measured ones, and within 25% four times in five, though small ones can be far off."}, "notes": ["The gradients are for atoms at rest. Vzz is the tensor's principal value of largest size. A site's number counts its element's sites in the structure's order.", "The remaining notes are on the crystal's structure and ground state.", "In our tests on compounds of Rh, Ir, Pd, Pt or Au with oxygen or a halogen, the gap in r²SCAN was typically 30 to 50% narrower than HSE06's, which may itself be too wide."], "structure": {"cell": {"a": 8.732, "b": 5.404, "c": 11.793, "beta": 117.67}, "sites": [["Y", "4e", 0.1871, 0.2371, 0.264], ["Pd", "4e", 0.272, 0.7412, 0.0427], ["F", "4e", 0.0259, 0.7471, 0.9517], ["F", "4e", 0.0345, 0.5983, 0.7307], ["F", "4e", 0.2563, 0.5581, 0.1759], ["F", "4e", 0.277, 0.0378, 0.1323], ["F", "4e", 0.2746, 0.0626, 0.4601], ["F", "4e", 0.2945, 0.5703, 0.4144], ["F", "4e", 0.4813, 0.2231, 0.3615]], "relaxed_in": "r²SCAN", "starting_structure": "a guess, made by putting other elements into another crystal's structure, and relaxing or resizing it with learned potentials"}, "values": {"sites": {"Y": {"Vzz_1e21_V_per_m2": -5.61, "asymmetry": 0.23}, "Pd": {"Vzz_1e21_V_per_m2": null}, "F1": {"Vzz_1e21_V_per_m2": 23.4, "asymmetry": 0.13, "Vzz_axis": "towards a neighbouring Pd"}, "F2": {"Vzz_1e21_V_per_m2": 5.39, "asymmetry": 0.48, "Vzz_axis": "at 17° to its shortest bond (to Y)"}, "F3": {"Vzz_1e21_V_per_m2": 21.7, "asymmetry": 0.04, "Vzz_axis": "towards a neighbouring Pd"}, "F4": {"Vzz_1e21_V_per_m2": 22.9, "asymmetry": 0.09, "Vzz_axis": "towards a neighbouring Pd"}, "F5": {"Vzz_1e21_V_per_m2": 21.9, "asymmetry": 0.07, "Vzz_axis": "towards a neighbouring Pd"}, "F6": {"Vzz_1e21_V_per_m2": 24.0, "asymmetry": 0.09, "Vzz_axis": "towards a neighbouring Pd"}, "F7": {"Vzz_1e21_V_per_m2": 22.9, "asymmetry": 0.03, "Vzz_axis": "towards a neighbouring Pd"}}}, "ground_state": {"method": "r²SCAN", "program": "dft", "energy_above_hull_meV_per_atom": 0, "magnetic_order": "none"}, "notes_on_the_results": {"notes": ["In 10²¹ V/m², Vzz comes out as −0.81 (asymmetry 0.63) at Pd. That isn't given as a value, since it's what is left of large parts that cancel, on which our codes have disagreed.", "By Löwdin's projections, F1's p orbital along the axis of Vzz holds 1.62 electrons, and the two across it 1.96 each on average; F4's p orbital along the axis of Vzz holds 1.63 electrons, and the two across it 1.96 each on average; F6's p orbital along the axis of Vzz holds 1.62 electrons, and the two across it 1.96 each on average. These counts move charge from anions to cations, so they compare only between sites with like neighbours, and to about 0.03 electron. In our tests such counts followed large changes of a gradient, but not always those of about 10%."]}, "run_times": {"this_property": ["r²SCAN single point with electric field gradients (36 atoms, 96 k-points): 18 s on 16 vCPUs (AMD EPYC).", "r²SCAN single point (36 atoms, 96 k-points): 26 s on 16 vCPUs (AMD EPYC).", "Together these used 12 vCPU-minutes."]}}